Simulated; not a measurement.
{"material": "I4/mmm Ba₂ZnN₂(110) on P2/c ScNbO₄(010)", "family": "junctions of semiconductors and insulators", "design": {"substrate": "ScNbO4", "film": "Ba2ZnN2", "fit": 1}, "method": "One abrupt interface between two stoichiometric slabs in vacuum, at 0 K, with the film strained to the substrate. Indices are on the axes of each space group's standard setting. Each crystal was relaxed beforehand in r²SCAN+rVV10 in VASP. The learned potential PET-MAD ranked its faces and endings, and with D3 chose the arrangement, and but for magnetic metals and some other magnets set the film's thinning and inner displacements and each slab's far face, which DFT holds as they are. r²SCAN+rVV10 in our DFT code (PAW, 480 eV, dipole correction) relaxed up to 6 Å on each side of the interface, and the same atoms of each slab alone, for up to three pairs of endings. The values are those of the pair with the highest work of separation less the cost of its two cuts, which is the potential's less what the bare slabs gain in DFT. Band edges are those of the unstrained bulk crystals in HSE06, plus any spin–orbit shift from r²SCAN in VASP, lined up by the atoms' potentials in each slab's middle, and followed to the interface along any field there.", "check_against_measurements": {"summary": "The valence offsets were compared with published measurements on 103 pairs, whatever face was measured, and the conduction offsets on 40, many of them derived from measured gaps. They were 0.91 and 0.93 eV off (root mean square). Half of the valence offsets were within 0.38 eV, but 19 missed by over 1 eV, and the worst by 3.9 eV. Sorted afterwards, those with a face that is said to be made neutral by a partly filled plane, or with a warning of a field, did no better than predicting no change, and those with a gap of over 6 eV were about 1.2 eV off. The work and the dipole are unchecked. About a fifth of the library was added after this comparison: most of its magnets, ordered alloys and semimetals, every crystal of over 24 atoms, and those with Pr, Nd or a noble gas.", "properties": {"valence offset": {"bar": "missed, with a mean error in a change of 0.92 eV, against a bar of 0.35 and 1.76 for predicting no change", "least_change_taken_as_resolved": "0.95 eV"}, "conduction offset": {"bar": "missed, with a mean error in a change of 0.70 eV, against a bar of 0.35 and 1.42 for predicting no change", "least_change_taken_as_resolved": "0.95 eV"}}}, "known_limit": "Our DFT code often warns that a k-mesh, which is shifted off Γ, lacks the crystal's symmetry. For 107 bulk crystals with that warning, the HSE06 gaps were within 0.1 eV of VASP's. Its effect on the slabs is untested.", "warnings": ["Nothing tests how far the two crystals would react in time, or whether this interface could be grown. Other faces, endings or oxygen contents can give very different values."], "substrate": {"formula": "ScNbO4", "space_group": "P2/c", "lattice_lengths_A": [4.818, 5.673, 5.089], "face": "(010)", "cells_in_the_ending": 1, "outer_planes_before_relaxing": "O₂, Sc at 0.4 Å, Nb at 1.2 Å, O₂ at 1.6 Å", "on_the_relaxed_bare_face": "each element's outermost atom lies at a depth of 0.0 Å for O, 0.6 Å for Sc and 1.1 Å for Nb", "hse06_gap_eV": 5.14, "r2scan_rvv10_gap_without_spin_orbit_coupling_eV": 4.0, "spin_orbit_coupling_included": true, "bare_ionisation_energy_eV": 8.05, "bare_electron_affinity_eV": 2.91}, "film": {"formula": "Ba2ZnN2", "space_group": "I4/mmm", "lattice_lengths_A": [4.146, 4.146, 12.914], "face": "(110)", "cells_in_the_ending": 1, "outer_planes_before_relaxing": "Ba₂ZnN₂, Ba₂ZnN₂ at 2.9 Å", "on_the_relaxed_bare_face": "each element's outermost atom lies at a depth of 0.0 Å for Ba, 0.1 Å for Zn and 0.2 Å for N", "note": "The lattice lengths are the unstrained crystal's, and the bare levels the strained film's.", "hse06_gap_eV": 1.18, "r2scan_rvv10_gap_without_spin_orbit_coupling_eV": 0.67, "spin_orbit_coupling_included": true, "bare_ionisation_energy_eV": 3.17, "bare_electron_affinity_eV": 1.98}, "fit": "2 cells of Ba₂ZnN₂(110) on 3 of ScNbO₄(010), with [1-11] along [101], in 73.5 Å² and 224 atoms; the film is strained by +1.9% and −4.7% in the plane and +0.7% along its normal", "values": {"valence_offset_eV": 3.11, "conduction_offset_eV": -0.85, "work_of_separation_J_per_m2": 1.17, "shortest_distance_across_A": 2.13, "interface_dipole_eV": -1.78, "alignment": "straddling (type I), with the lower conduction edge in Ba₂ZnN₂ and the higher valence edge in Ba₂ZnN₂"}, "standard_errors": {}, "definitions": {"valence_offset_eV": "The film's valence edge less the substrate's.", "conduction_offset_eV": "The film's conduction edge less the substrate's.", "work_of_separation_J_per_m2": "The energy to part the interface into two relaxed slabs, with the film still strained.", "shortest_distance_across_A": "The shortest distance between an atom of the substrate and one of the film.", "interface_dipole_eV": "How far joining raises the film's levels against the substrate's, from where a common vacuum level puts them."}, "search": ["the learned potential PET-MAD, with D3's dispersion, relaxed 32 placings, and has a work of separation of 1.24 J/m² for this one", "ScNbO₄ ends, before relaxing and in one cell of its face, in O₂, Sc at 0.4 Å, Nb at 1.2 Å, O₂ at 1.6 Å", "Ba₂ZnN₂ ends, before relaxing and in one cell of its face, in Ba₂ZnN₂, Ba₂ZnN₂ at 2.9 Å"], "other_endings": [], "bonding": "shortest distance across 2.13 Å (N–Sc, the film's atom first); contacts within 1.17 times their covalent radii and 0.7 Å of both atoms' shortest: N–Sc 2.7 per nm² at 2.13–2.14 Å, Ba–O 8.2 per nm² at 2.62–2.89 Å", "structure": {"cell_A": [[-4.716, 5.088, 0.0], [-9.737, -5.088, 0.0], [0.0, 0.0, 57.6]], "symbols": "O O Sc Nb O O O O Nb Sc O O O O Sc Nb O O O O Nb Sc O O O O Sc Nb O O O O Nb Sc O O O O Sc Nb O O O O Nb Sc O O O O Sc Nb O O O O Nb Sc O O O O Sc Nb O O O O Nb Sc O O O O Sc Nb O O O O Nb Sc O O O O Sc Nb O O O O Nb Sc O O O O Sc Nb O O O O Nb Sc O O O O Sc Nb O O O O Nb Sc O O O O Sc Nb O O O O Nb Sc O O O O Sc Nb O O O O Nb Sc O O Ba Ba Zn N N Ba Ba Zn N N Ba Ba Zn N N Ba Ba Zn N N Ba Ba Zn N N Ba Ba Zn N N Ba Ba Zn N N Ba Ba Zn N N Ba Ba Zn N N Ba Ba Zn N N Ba Ba Zn N N Ba Ba Zn N N Ba Ba Zn N N Ba Ba Zn N N Ba Ba Zn N N Ba Ba Zn N N", "substrate_atoms": 144, "positions_from_the_learned_potential_A": [[-3.58, -0.25, 6.59], [-6.02, 2.81, 6.59], [-9.62, 1.28, 7.24], [-2.44, -1.26, 7.65], [-8.27, 2.3, 8.23], [-6.14, 0.25, 8.22], [-6.09, 2.81, 9.36], [-3.5, -0.26, 9.36], [-7.2, 1.28, 9.87], [-4.74, 3.82, 10.56], [-5.95, 0.46, 11.0], [-8.45, 2.09, 11.0], [-3.69, -0.47, 12.25], [-5.9, 3.02, 12.25], [-9.61, 1.27, 12.64], [-2.43, -1.27, 13.4], [-8.24, 2.23, 13.85], [-6.17, 0.31, 13.85], [-6.11, 2.86, 15.04], [-3.47, -0.31, 15.04], [-7.2, 1.27, 15.49], [-4.74, 3.82, 16.24], [-5.95, 0.47, 16.64], [-8.45, 2.07, 16.64], [-3.69, -0.47, 17.92], [-5.9, 3.02, 17.92], [-9.61, 1.27, 18.32], [-2.43, -1.27, 19.07], [-8.24, 2.23, 19.52], [-6.17, 0.31, 19.52], [-6.11, 2.86, 20.71], [-3.47, -0.31, 20.71], [-7.2, 1.27, 21.16], [-4.74, 3.82, 21.92], [-5.95, 0.47, 22.31], [-8.45, 2.07, 22.31], [-3.71, -0.43, 23.61], [-5.94, 3.05, 23.59], [-9.6, 1.28, 23.91], [-2.46, -1.24, 24.74], [-8.31, 2.28, 25.16], [-6.24, 0.35, 25.17], [-6.2, 2.87, 26.32], [-3.58, -0.2, 26.47], [-7.38, 1.31, 26.8], [-4.98, 4.18, 27.08], [-6.14, 0.61, 27.97], [-8.46, 2.18, 28.03], [-13.21, -0.25, 6.59], [-10.94, -2.28, 6.59], [-4.8, 1.28, 7.24], [-12.08, -1.26, 7.65], [-3.46, 2.3, 8.23], [-1.32, 0.25, 8.22], [-11.01, -2.28, 9.36], [-13.13, -0.26, 9.36], [-2.38, 1.28, 9.87], [-9.66, -1.27, 10.56], [-1.13, 0.46, 11.0], [-3.64, 2.09, 11.0], [-13.32, -0.47, 12.25], [-10.82, -2.07, 12.25], [-4.79, 1.27, 12.64], [-12.07, -1.27, 13.4], [-3.42, 2.23, 13.85], [-1.35, 0.31, 13.85], [-11.03, -2.23, 15.04], [-13.11, -0.31, 15.04], [-2.38, 1.27, 15.49], [-9.66, -1.27, 16.24], [-1.13, 0.47, 16.64], [-3.64, 2.07, 16.64], [-13.32, -0.47, 17.92], [-10.82, -2.07, 17.92], [-4.79, 1.27, 18.32], [-12.07, -1.27, 19.07], [-3.42, 2.23, 19.52], [-1.35, 0.31, 19.52], [-11.03, -2.23, 20.71], [-13.11, -0.31, 20.71], [-2.38, 1.27, 21.16], [-9.66, -1.27, 21.92], [-1.13, 0.47, 22.31], [-3.64, 2.07, 22.31], [-13.28, -0.49, 23.56], [-10.76, -2.11, 23.6], [-4.85, 1.28, 23.97], [-12.01, -1.27, 24.7], [-3.4, 2.23, 25.13], [-1.25, 0.22, 25.35], [-11.04, -2.22, 26.44], [-13.07, -0.29, 26.24], [-2.59, 1.44, 26.88], [-9.6, -1.43, 27.76], [-1.42, 0.5, 28.06], [-3.74, 2.49, 27.87], [-8.39, -0.25, 6.59], [-6.12, -2.28, 6.59], [-9.72, -3.81, 7.24], [-7.26, -1.26, 7.65], [-8.37, -2.78, 8.23], [-10.96, 0.25, 8.22], [-6.19, -2.28, 9.36], [-8.31, -0.26, 9.36], [-7.3, -3.81, 9.87], [-4.84, -1.27, 10.56], [-10.77, 0.46, 11.0], [-8.55, -3.0, 11.0], [-8.51, -0.47, 12.25], [-6.0, -2.07, 12.25], [-9.71, -3.82, 12.64], [-7.25, -1.27, 13.4], [-8.34, -2.86, 13.85], [-10.98, 0.31, 13.85], [-6.22, -2.23, 15.04], [-8.29, -0.31, 15.04], [-7.3, -3.82, 15.49], [-4.84, -1.27, 16.24], [-10.76, 0.47, 16.64], [-8.56, -3.02, 16.64], [-8.51, -0.47, 17.92], [-6.0, -2.07, 17.92], [-9.71, -3.82, 18.32], [-7.25, -1.27, 19.07], [-8.34, -2.86, 19.52], [-10.98, 0.31, 19.52], [-6.22, -2.23, 20.71], [-8.29, -0.31, 20.71], [-7.3, -3.82, 21.16], [-4.84, -1.27, 21.92], [-10.76, 0.47, 22.31], [-8.56, -3.02, 22.31], [-8.51, -0.47, 23.61], [-6.0, -2.05, 23.62], [-9.66, -3.84, 23.99], [-7.26, -1.26, 24.76], [-8.3, -2.86, 25.16], [-10.92, 0.31, 25.14], [-6.22, -2.16, 26.54], [-8.35, -0.36, 26.51], [-11.87, 1.24, 26.78], [-4.93, -1.1, 27.78], [-10.81, 0.37, 28.01], [-8.46, -3.21, 27.94], [-6.39, 3.05, 51.01], [-12.79, -0.45, 51.01], [-2.37, 1.3, 50.94], [-4.05, 1.98, 50.85], [-0.69, 0.62, 50.85], [-10.23, -4.55, 48.07], [-4.23, 2.06, 48.07], [-10.84, -1.24, 48.17], [-12.53, -0.57, 48.18], [-6.65, 3.18, 48.17], [-6.45, 3.07, 45.14], [-12.72, -0.48, 45.14], [-2.36, 1.3, 45.14], [-4.03, 2.01, 45.13], [-0.68, 0.59, 45.14], [-10.22, -4.56, 42.19], [-4.24, 2.06, 42.18], [-10.84, -1.25, 42.19], [-12.51, -0.53, 42.18], [-6.65, 3.13, 42.19], [-6.45, 3.07, 39.23], [-12.72, -0.48, 39.23], [-2.36, 1.3, 39.23], [-4.03, 2.01, 39.23], [-0.68, 0.59, 39.23], [-10.22, -4.56, 36.28], [-4.24, 2.06, 36.28], [-10.84, -1.25, 36.28], [-12.51, -0.53, 36.28], [-6.65, 3.13, 36.28], [-6.45, 3.07, 33.37], [-12.75, -0.48, 33.38], [-2.38, 1.3, 33.37], [-4.11, 1.84, 33.38], [-10.39, -4.32, 33.39], [-10.21, -4.5, 30.48], [-4.27, 2.06, 30.37], [-11.02, -1.11, 30.36], [-12.71, -0.67, 30.78], [-6.45, 3.3, 30.75], [-8.9, -2.04, 51.01], [-5.56, -0.45, 51.01], [-9.59, 1.3, 50.94], [-6.56, -3.11, 50.85], [-7.91, 0.62, 50.85], [-7.72, 0.53, 48.07], [-6.75, -3.02, 48.07], [-3.62, -1.24, 48.17], [-5.31, -0.57, 48.18], [-9.16, -1.91, 48.17], [-8.96, -2.02, 45.14], [-5.49, -0.48, 45.14], [-9.59, 1.3, 45.14], [-6.54, -3.07, 45.13], [-7.91, 0.59, 45.14], [-7.71, 0.53, 42.19], [-6.75, -3.03, 42.18], [-3.61, -1.25, 42.19], [-5.28, -0.53, 42.18], [-9.17, -1.95, 42.19], [-8.96, -2.02, 39.23], [-5.49, -0.48, 39.23], [-9.59, 1.3, 39.23], [-6.54, -3.07, 39.23], [-7.91, 0.59, 39.23], [-7.71, 0.53, 36.28], [-6.75, -3.03, 36.28], [-3.61, -1.25, 36.28], [-5.28, -0.53, 36.28], [-9.17, -1.95, 36.28], [-8.97, -1.98, 33.34], [-5.51, -0.5, 33.3], [-9.61, 1.3, 33.22], [-6.59, -3.1, 33.25], [-7.92, 0.62, 33.26], [-7.59, 0.6, 30.21], [-6.92, -3.09, 30.18], [-3.43, -1.36, 30.35], [-5.16, -1.01, 29.91], [-9.31, -1.48, 29.88]], "relaxed_positions_A": [[-3.58, -0.25, 6.59], [-6.02, 2.81, 6.59], [-9.62, 1.28, 7.24], [-2.44, -1.26, 7.65], [-8.27, 2.3, 8.23], [-6.14, 0.25, 8.22], [-6.09, 2.81, 9.36], [-3.5, -0.26, 9.36], [-7.2, 1.28, 9.87], [-4.74, 3.82, 10.56], [-5.95, 0.46, 11.0], [-8.45, 2.09, 11.0], [-3.69, -0.47, 12.25], [-5.9, 3.02, 12.25], [-9.61, 1.27, 12.64], [-2.43, -1.27, 13.4], [-8.24, 2.23, 13.85], [-6.17, 0.31, 13.85], [-6.11, 2.86, 15.04], [-3.47, -0.31, 15.04], [-7.2, 1.27, 15.49], [-4.74, 3.82, 16.24], [-5.95, 0.47, 16.64], [-8.45, 2.07, 16.64], [-3.69, -0.47, 17.92], [-5.9, 3.02, 17.92], [-9.61, 1.27, 18.32], [-2.43, -1.27, 19.07], [-8.24, 2.23, 19.52], [-6.17, 0.31, 19.52], [-6.11, 2.86, 20.71], [-3.47, -0.31, 20.71], [-7.2, 1.27, 21.16], [-4.74, 3.82, 21.92], [-5.95, 0.47, 22.31], [-8.45, 2.07, 22.31], [-3.71, -0.43, 23.61], [-5.94, 3.05, 23.59], [-9.6, 1.28, 23.93], [-2.47, -1.25, 24.76], [-8.3, 2.27, 25.15], [-6.24, 0.36, 25.16], [-6.19, 2.87, 26.34], [-3.57, -0.22, 26.45], [-7.36, 1.3, 26.81], [-4.97, 4.17, 27.11], [-6.12, 0.58, 27.96], [-8.45, 2.17, 28.02], [-13.21, -0.25, 6.59], [-10.94, -2.28, 6.59], [-4.8, 1.28, 7.24], [-12.08, -1.26, 7.65], [-3.46, 2.3, 8.23], [-1.32, 0.25, 8.22], [-11.01, -2.28, 9.36], [-13.13, -0.26, 9.36], [-2.38, 1.28, 9.87], [-9.66, -1.27, 10.56], [-1.13, 0.46, 11.0], [-3.64, 2.09, 11.0], [-13.32, -0.47, 12.25], [-10.82, -2.07, 12.25], [-4.79, 1.27, 12.64], [-12.07, -1.27, 13.4], [-3.42, 2.23, 13.85], [-1.35, 0.31, 13.85], [-11.03, -2.23, 15.04], [-13.11, -0.31, 15.04], [-2.38, 1.27, 15.49], [-9.66, -1.27, 16.24], [-1.13, 0.47, 16.64], [-3.64, 2.07, 16.64], [-13.32, -0.47, 17.92], [-10.82, -2.07, 17.92], [-4.79, 1.27, 18.32], [-12.07, -1.27, 19.07], [-3.42, 2.23, 19.52], [-1.35, 0.31, 19.52], [-11.03, -2.23, 20.71], [-13.11, -0.31, 20.71], [-2.38, 1.27, 21.16], [-9.66, -1.27, 21.92], [-1.13, 0.47, 22.31], [-3.64, 2.07, 22.31], [-13.29, -0.49, 23.56], [-10.76, -2.11, 23.59], [-4.85, 1.28, 23.99], [-12.01, -1.27, 24.71], [-3.4, 2.22, 25.12], [-1.25, 0.22, 25.35], [-11.05, -2.21, 26.43], [-13.07, -0.3, 26.25], [-2.59, 1.44, 26.87], [-9.61, -1.44, 27.77], [-1.42, 0.51, 28.06], [-3.75, 2.48, 27.86], [-8.39, -0.25, 6.59], [-6.12, -2.28, 6.59], [-9.72, -3.81, 7.24], [-7.26, -1.26, 7.65], [-8.37, -2.78, 8.23], [-10.96, 0.25, 8.22], [-6.19, -2.28, 9.36], [-8.31, -0.26, 9.36], [-7.3, -3.81, 9.87], [-4.84, -1.27, 10.56], [-10.77, 0.46, 11.0], [-8.55, -3.0, 11.0], [-8.51, -0.47, 12.25], [-6.0, -2.07, 12.25], [-9.71, -3.82, 12.64], [-7.25, -1.27, 13.4], [-8.34, -2.86, 13.85], [-10.98, 0.31, 13.85], [-6.22, -2.23, 15.04], [-8.29, -0.31, 15.04], [-7.3, -3.82, 15.49], [-4.84, -1.27, 16.24], [-10.76, 0.47, 16.64], [-8.56, -3.02, 16.64], [-8.51, -0.47, 17.92], [-6.0, -2.07, 17.92], [-9.71, -3.82, 18.32], [-7.25, -1.27, 19.07], [-8.34, -2.86, 19.52], [-10.98, 0.31, 19.52], [-6.22, -2.23, 20.71], [-8.29, -0.31, 20.71], [-7.3, -3.82, 21.16], [-4.84, -1.27, 21.92], [-10.76, 0.47, 22.31], [-8.56, -3.02, 22.31], [-8.5, -0.47, 23.61], [-5.99, -2.05, 23.62], [-9.67, -3.85, 24.02], [-7.26, -1.26, 24.77], [-8.3, -2.87, 25.16], [-10.93, 0.31, 25.13], [-6.21, -2.16, 26.53], [-8.34, -0.37, 26.5], [-11.89, 1.23, 26.79], [-4.91, -1.12, 27.79], [-10.81, 0.36, 28.0], [-8.48, -3.22, 27.94], [-6.38, 3.05, 51.04], [-12.79, -0.45, 51.04], [-2.36, 1.3, 50.97], [-4.04, 1.98, 50.88], [-0.68, 0.62, 50.88], [-10.23, -4.55, 48.1], [-4.23, 2.07, 48.1], [-10.84, -1.24, 48.2], [-12.53, -0.57, 48.21], [-6.64, 3.18, 48.2], [-6.45, 3.08, 45.17], [-12.72, -0.48, 45.17], [-2.36, 1.3, 45.17], [-4.03, 2.02, 45.16], [-0.68, 0.59, 45.17], [-10.22, -4.56, 42.22], [-4.24, 2.06, 42.21], [-10.84, -1.24, 42.21], [-12.51, -0.53, 42.21], [-6.65, 3.14, 42.21], [-6.45, 3.08, 39.26], [-12.72, -0.48, 39.26], [-2.36, 1.3, 39.26], [-4.03, 2.02, 39.26], [-0.68, 0.59, 39.26], [-10.22, -4.56, 36.31], [-4.24, 2.06, 36.31], [-10.84, -1.24, 36.31], [-12.51, -0.53, 36.3], [-6.65, 3.14, 36.31], [-6.45, 3.08, 33.39], [-12.73, -0.48, 33.41], [-2.38, 1.31, 33.4], [-4.09, 1.87, 33.4], [-10.39, -4.34, 33.4], [-10.22, -4.49, 30.51], [-4.23, 2.06, 30.4], [-11.02, -1.11, 30.37], [-12.7, -0.63, 30.78], [-6.42, 3.26, 30.74], [-8.9, -2.03, 51.04], [-5.56, -0.45, 51.04], [-9.59, 1.3, 50.97], [-6.55, -3.11, 50.88], [-7.91, 0.62, 50.88], [-7.72, 0.54, 48.1], [-6.74, -3.02, 48.1], [-3.62, -1.24, 48.2], [-5.31, -0.57, 48.21], [-9.15, -1.91, 48.2], [-8.96, -2.01, 45.17], [-5.49, -0.48, 45.17], [-9.58, 1.3, 45.17], [-6.54, -3.07, 45.16], [-7.91, 0.59, 45.17], [-7.71, 0.53, 42.22], [-6.75, -3.02, 42.21], [-3.61, -1.24, 42.21], [-5.28, -0.53, 42.21], [-9.16, -1.95, 42.21], [-8.96, -2.01, 39.26], [-5.49, -0.48, 39.26], [-9.58, 1.3, 39.26], [-6.54, -3.07, 39.26], [-7.91, 0.59, 39.26], [-7.71, 0.53, 36.31], [-6.75, -3.02, 36.31], [-3.61, -1.24, 36.31], [-5.28, -0.53, 36.3], [-9.16, -1.95, 36.31], [-8.97, -1.98, 33.37], [-5.48, -0.5, 33.34], [-9.6, 1.31, 33.23], [-6.57, -3.08, 33.26], [-7.91, 0.61, 33.25], [-7.56, 0.6, 30.25], [-6.92, -3.09, 30.22], [-3.41, -1.36, 30.36], [-5.14, -1.02, 29.91], [-9.3, -1.48, 29.88]], "largest_force_eV_per_A": 0.036}, "run_times": ["structure search with the learned potential PET-MAD and D3 (224 atoms): 529 s on 16 vCPUs (AMD EPYC).", "r²SCAN+rVV10 potentials and edges of a bulk crystal in our DFT code, 2 runs (5 to 12 atoms): 5 s each on 16 vCPUs (AMD EPYC).", "HSE06 band edges of a bulk crystal in our DFT code, 2 runs (5 to 12 atoms): 7 to 9 s each on 16 vCPUs (AMD EPYC, Intel Xeon).", "r²SCAN+rVV10 relaxation of a slab in our DFT code, 3 runs (80 to 224 atoms): 119 to 1,108 s each on 16 vCPUs (AMD EPYC, Intel Xeon).", "r²SCAN+rVV10 single point of a slab in our DFT code, 3 runs (80 to 224 atoms): 43 to 269 s each on 16 vCPUs (AMD EPYC)."]}